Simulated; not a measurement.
{"series": "Adsorption of aldehydes and ketones on amorphous HfO₂ with 6.7 OH per nm²", "what_changes": "the groups on the carbonyl", "about": "These values are gathered from the members' own records, and the series may have further members that aren't given here. A pair of members is compared in the methods that have both. The methods disagree on it if two put it in opposite orders, each by more than any stated margin, and it's otherwise too close to tell if one is within that margin. Signs are counted likewise. A percentage is null where the mean size is within the margin. Agreement between methods doesn't show that they're right.", "quantities": [{"quantity": "adsorption energy, in eV", "methods_and_checks": ["Plane-wave PAW DFT, with one adsorbate in a periodic slab's cell. A learned potential proposed the poses, r²SCAN+rVV10 relaxed the best, and the other functionals took its lowest structure, which they relaxed again on metals and left as it was elsewhere, so another form may be lower in them. Each value is for the lowest structure found in which the adsorbate stays whole, counted from the clean slab and the free adsorbate, and is negative for binding. A member that reacted in every start, or in effect in its lowest structure, is missing. Reactions weren't searched for and no barrier was calculated, so a member with no remark on a lower product may be only metastable too. Members can also differ in their cell, as each one's coverage shows, and unlike surfaces in their slab's thickness and in how fully they're ended."], "members": [{"member": "HCHO", "note": "0.8 per nm²; O bonded to the surface's Hf at 2.09 Å, hydrogen-bonded, with 1 Hf–O bond of the slab opened, reaching below the outermost atoms; the search also met a lower product of a reaction, at -1.12 eV in r²SCAN+rVV10; its class is unchecked against measurements", "r²SCAN+rVV10": -0.98, "rev-vdW-DF2": -0.8, "RPBE-D3": -0.59, "HSE06-D3": -0.92, "ωB97M-V": -0.85}, {"member": "MeCHO", "note": "0.8 per nm²; O bonded to the surface's Hf at 2.14 Å, with 1 Hf–O bond of the slab opened, reaching below the outermost atoms; its class is unchecked against measurements", "r²SCAN+rVV10": -1.23, "rev-vdW-DF2": -1.05, "RPBE-D3": -0.79, "HSE06-D3": -1.22, "ωB97M-V": -1.16}, {"member": "acetone", "note": "0.8 per nm²; O bonded to the surface's Hf at 2.15 Å, with 1 Hf–O bond of the slab opened, reaching below the outermost atoms; its class is unchecked against measurements", "r²SCAN+rVV10": -1.11, "rev-vdW-DF2": -0.92, "RPBE-D3": -0.67, "HSE06-D3": -1.11, "ωB97M-V": -1.08}, {"member": "butanal", "note": "0.8 per nm²; O bonded to the surface's Hf at 2.16 Å, with 1 Hf–O bond of the slab opened, reaching below the outermost atoms; its class is unchecked against measurements", "r²SCAN+rVV10": -1.23, "rev-vdW-DF2": -1.02, "RPBE-D3": -0.8, "HSE06-D3": -1.26, "ωB97M-V": -1.19}, {"member": "benzaldehyde", "note": "0.8 per nm²; O bonded to the surface's Hf at 2.36 Å, reaching below the outermost atoms; its class is unchecked against measurements", "r²SCAN+rVV10": -1.41, "rev-vdW-DF2": -1.15, "RPBE-D3": -1.16, "HSE06-D3": -1.47, "ωB97M-V": -1.48}], "agreement": {"margin": 0.05, "all methods": {"on_each_member's_sign": {"agree": 5, "disagree": 0}, "on_each_pair's_order": {"agree": 9, "disagree": 0, "too_close_to_tell": 1}}, "rev-vdW-DF2 against r²SCAN+rVV10": {"on_each_member's_sign": {"agree": 5, "disagree": 0}, "on_each_pair's_order": {"agree": 9, "disagree": 0, "too_close_to_tell": 1}, "mean_difference": 0.204, "mean_absolute_difference_as_percent_of_the_mean_size": 17.1, "mean_absolute_difference_in_changes_between_members_as_percent_of_their_mean_size": 19.4}, "RPBE-D3 against r²SCAN+rVV10": {"on_each_member's_sign": {"agree": 5, "disagree": 0}, "on_each_pair's_order": {"agree": 9, "disagree": 0, "too_close_to_tell": 1}, "mean_difference": 0.39, "mean_absolute_difference_as_percent_of_the_mean_size": 32.7, "mean_absolute_difference_in_changes_between_members_as_percent_of_their_mean_size": 43.9}, "HSE06-D3 against r²SCAN+rVV10": {"on_each_member's_sign": {"agree": 5, "disagree": 0}, "on_each_pair's_order": {"agree": 9, "disagree": 0, "too_close_to_tell": 1}, "mean_difference": -0.004, "mean_absolute_difference_as_percent_of_the_mean_size": 2.7, "mean_absolute_difference_in_changes_between_members_as_percent_of_their_mean_size": 28.6}, "ωB97M-V against r²SCAN+rVV10": {"on_each_member's_sign": {"agree": 5, "disagree": 0}, "on_each_pair's_order": {"agree": 9, "disagree": 0, "too_close_to_tell": 1}, "mean_difference": 0.04, "mean_absolute_difference_as_percent_of_the_mean_size": 5.7, "mean_absolute_difference_in_changes_between_members_as_percent_of_their_mean_size": 44.9}}}]}